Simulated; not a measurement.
{"property": "how strain changes a point defect's energies", "host": "In0.5Ga0.5As ordered in (001) planes", "formula": "InGaAs2", "defect": "Si on a site of Ga", "symbol": "Si_Ga", "method": "Plane-wave PAW DFT, in a supercell of 256 sites with one k-point away from Γ, Gaussian smearing of 0.01 eV and no symmetry, at 0 K and without vibrations, dispersion or spin–orbit coupling. Each charge starts from its own lowest site, structure and spin, which a search of many sites, rebonded shapes and random moves had found in r²SCAN and HSE06, without strain and with an older build. HSE06 relaxed the atoms to 0.005 eV/Å without strain, and to 0.01 at each strain of the series. DD-r²SCAN and r²SCAN each moved the atoms again, without strain. Each method has its own lattice and elastic constants, and its cutoff's middle is 390 eV in HSE06, 450 eV in DD-r²SCAN and 450 eV in r²SCAN. DD-r²SCAN is a dielectric-dependent global hybrid on r²SCAN, whose 8.0% of exact exchange is the inverse of r²SCAN's optical permittivity. Each relaxed cell was searched for lower electronic states. A strained one starts from the unstrained structure and magnetic order, so another form may come lower under strain. Dipoles come from the stress less the perfect supercell's, averaged over the defect's own symmetry. Charged formation energies have Kumagai and Oba's correction, with r²SCAN's static permittivity and its slope in the strain. Their dipoles take the band edge's own slope, in place of the program's estimated offset.", "known_error": "Against measurements, and as a share of their mean size, HSE06 missed the volumes of 12 dopants in Si, Ge, GaAs and diamond by 20% on average, the pressure shifts of 16 levels in Si, Ge, GaAs and InP by 19%, and the traceless dipoles of 6 defects in Si and diamond by 26%, with every clear sign right. Most of those levels' shifts are largely the band's own. No other host was checked, and so no oxide or nitride.", "definitions": "Strain and stress are positive in tension. The conventional cell's a lies along x and its b in the plane of x and y, and tensors are listed as xx, yy, zz, yz, xz and xy. The elastic dipole is minus the formation energy's slope in the strain, with the atoms' chemical potentials fixed. The relaxation volume is that energy's slope in the pressure, where 1 Å³ is 6.24 meV/GPa. It's the crystal's change of volume at a fixed number of sites. An atom's listed neighbours are only its nearest, and may leave out bonds that are over about a tenth longer. This ordered cell's [1 0 0] is zinc blende's [1 1 0]. A charged defect's values depend on where its electrons go, and have the Fermi level tied to the valence band's top unless they name the conduction band. Where a strain splits either edge, dipoles and slopes take its mean, while the series takes the highest valence state and the lowest conduction one. Under biaxial strain the crystal is a film on the named plane with a free face, and under uniaxial stress a bar along the named direction with free sides, both by linear elasticity. The values hold only for the printed form and its copies under the host's symmetry. Any form on an unlike site or along an unlike bond wasn't strained, though it can lie close in energy and have slopes of the other sign.", "notes": [], "host_crystal": {"space_group": "P-4m2", "a_b_c_Å": {"HSE06": [4.16, 4.16, 5.926], "DD-r²SCAN": [4.144, 4.144, 5.91], "r²SCAN": [4.153, 4.153, 5.922]}, "volume_per_atom_Å3": {"HSE06": 25.64, "DD-r²SCAN": 25.38, "r²SCAN": 25.54}, "bulk_modulus_GPa": {"HSE06": 64, "DD-r²SCAN": 66, "r²SCAN": 64}, "elastic_constants_in_HSE06_GPa": {"C11": 119, "C12": 24, "C13": 47, "C33": 100, "C44": 47, "C66": 25}, "band_gap_eV": {"HSE06": 0.61, "DD-r²SCAN": 0.67, "r²SCAN": 0.3}, "gap_under_pressure_meV_per_GPa": {"HSE06": 103.9, "DD-r²SCAN": 99.5, "r²SCAN": 96.0}, "dipole_to_add_per_unit_charge_for_the_conduction_band_in_HSE06_eV": [5.9, 5.9, 8.3, 0.0, 0.0, 0.0]}, "states": [{"charge": 1, "net_spin_μB": 0, "structure_in_HSE06": {"point_group_within_0.04_Å": "-42m", "in_words": "One Si has 4 As at 2.41 Å, and lies on a site of Ga, which in the perfect crystal has 4 neighbours at a mean 2.49 Å.", "nearest_atoms_Å": ["Si 0.00 0.00 0.00", "As 2.01 0.00 -1.33", "As 0.00 -2.01 1.33", "As -2.01 0.00 -1.33", "As 0.00 2.01 1.33"]}, "Bader_charges_and_volumes_in_HSE06": "Si +1.15 e and 15.3 Å³; the perfect host's As -0.83 e and 31.3 Å³; the perfect host's Ga +0.83 e and 17.1 Å³; the perfect host's In +0.84 e and 22.9 Å³", "elastic_dipole_eV": {"HSE06": [-0.4, -0.4, -2.5, 0.0, 0.0, 0.0], "DD-r²SCAN": [-0.1, -0.1, -2.3, 0.0, 0.0, 0.0], "r²SCAN": [0.0, 0.0, -2.1, 0.0, 0.0, 0.0]}, "relaxation_volume_Å3": {"HSE06": -2.6, "DD-r²SCAN": -2.0, "r²SCAN": -1.7}, "relaxation_volume_with_the_Fermi_level_at_the_conduction_band_Å3": {"HSE06": 14.0, "DD-r²SCAN": 13.9, "r²SCAN": 13.6}, "slopes_of_the_formation_energy": {"meV_per_%_of_biaxial_strain": {"(0 0 1)": {"HSE06": -16, "DD-r²SCAN": -19, "r²SCAN": -20}}, "meV_per_%_of_strain_under_uniaxial_stress": {"[1 0 0]": {"HSE06": -8, "DD-r²SCAN": -10, "r²SCAN": -10}}}}], "agreement_of_the_methods": "Each of the defect's volumes and slopes has 3 methods. Of the 4 that aren't close to zero, they agree on every sign, and their range is a median 18% of the largest size.", "series_in_HSE06": {"hydrostatic_pressure": {"volume_change_%": [-1.5, 0.0, 1.5], "pressure_GPa": [1.0, 0.0, -0.92], "band_gap_eV": [0.708, 0.608, 0.509], "charge_+1": {"change_in_formation_energy_meV": [-16, 0, 15], "the_same_at_the_conduction_band_meV": [84, 0, -84], "mean_distance_from_Si_to_its_4_nearest_As_Å": [2.397, 2.409, 2.42]}}, "biaxial_strain_on_(0 0 1)": {"strain_%": [-2.0, -1.0, 0.0, 1.0, 2.0], "stress_GPa": [-2.12, -1.02, 0.0, 0.96, 1.85], "volume_change_per_unit_strain": 1.05, "band_gap_eV": [0.675, 0.645, 0.608, 0.566, 0.484], "rise_of_the_valence_top_beyond_its_mean_slope_meV": [7, 2, 0, 1, 41], "what_spin–orbit_coupling_would_add_to_that_rise_meV": [1, 0, 0, 0, -10], "charge_+1": {"change_in_formation_energy_meV": [37, 17, 0, -16, 5], "the_same_at_the_conduction_band_meV": [104, 54, 0, -58, -119], "mean_distance_from_Si_to_its_4_nearest_As_Å": [2.391, 2.4, 2.409, 2.417, 2.426]}}, "uniaxial_stress_along_[1 0 0]": {"strain_%": [-1.0, 0.0, 1.0], "stress_GPa": [-0.99, 0.0, 0.95], "volume_change_per_unit_strain": 0.52, "band_gap_eV": [0.587, 0.608, 0.552], "rise_of_the_valence_top_beyond_its_mean_slope_meV": [39, 0, 36], "what_spin–orbit_coupling_would_add_to_that_rise_meV": [-29, 0, -25], "charge_+1": {"change_in_formation_energy_meV": [47, 0, 27], "the_same_at_the_conduction_band_meV": [26, 0, -29], "mean_distance_from_Si_to_its_4_nearest_As_Å": [2.404, 2.409, 2.413]}}}, "run_times": ["HSE06 relaxation and search for lower states of the perfect supercell, in the DFT code (256 atoms): 104 s on one H200.", "HSE06 relaxation and search for lower states, in the DFT code (256 atoms): 113 s on one H100.", "HSE06 relaxations and searches for lower states under strain of the perfect supercell, in the DFT code, 3 runs (256 atoms): 194 to 353 s each on one H200.", "HSE06 relaxations and searches for lower states under strain, in the DFT code (256 atoms): 756 s on one H200.", "DD-r²SCAN relaxation and search for lower states of the perfect supercell, in the DFT code (256 atoms): 133 s on one H200.", "DD-r²SCAN relaxation and search for lower states, in the DFT code (256 atoms): 141 s on one H200.", "r²SCAN relaxation and search for lower states of the perfect supercell, in the DFT code (256 atoms): 312 s on 32 vCPUs (AMD EPYC).", "r²SCAN relaxation and search for lower states, in the DFT code (256 atoms): 420 s on 32 vCPUs (AMD EPYC)."]}